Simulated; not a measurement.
{"material": "P-4m2 InGaAs₂(112) [zincblende (110)] on P2₁/c SrBiO₃(010)", "family": "junctions of semiconductors and insulators", "design": {"substrate": "SrBiO3", "film": "InGaAs2", "fit": 1}, "method": "One abrupt interface between two stoichiometric slabs in vacuum, at 0 K, with the film strained to the substrate. Indices are on the axes of each space group's standard setting. Each crystal was relaxed beforehand in r²SCAN+rVV10 in VASP. The learned potential PET-MAD ranked its faces and endings, and with D3 chose the arrangement, and but for magnetic metals and some other magnets set the film's thinning and inner displacements and each slab's far face, which DFT holds as they are. r²SCAN+rVV10 in our DFT code (PAW, 480 eV, dipole correction) relaxed up to 6 Å on each side of the interface, and the same atoms of each slab alone, for up to three pairs of endings. The values are those of the pair with the highest work of separation less the cost of its two cuts, which is the potential's less what the bare slabs gain in DFT. Band edges are those of the unstrained bulk crystals in HSE06, plus any spin–orbit shift from r²SCAN in VASP, lined up by the atoms' potentials in each slab's middle, and followed to the interface along any field there.", "check_against_measurements": {"summary": "The valence offsets were compared with published measurements on 103 pairs, whatever face was measured, and the conduction offsets on 40, many of them derived from measured gaps. They were 0.91 and 0.93 eV off (root mean square). Half of the valence offsets were within 0.38 eV, but 19 missed by over 1 eV, and the worst by 3.9 eV. Sorted afterwards, those with a face that is said to be made neutral by a partly filled plane, or with a warning of a field, did no better than predicting no change, and those with a gap of over 6 eV were about 1.2 eV off. The work and the dipole are unchecked. About a fifth of the library was added after this comparison: most of its magnets, ordered alloys and semimetals, every crystal of over 24 atoms, and those with Pr, Nd or a noble gas.", "properties": {"valence offset": {"bar": "missed, with a mean error in a change of 0.92 eV, against a bar of 0.35 and 1.76 for predicting no change", "least_change_taken_as_resolved": "0.95 eV"}, "conduction offset": {"bar": "missed, with a mean error in a change of 0.70 eV, against a bar of 0.35 and 1.42 for predicting no change", "least_change_taken_as_resolved": "0.95 eV"}}}, "warnings": ["Spin–orbit coupling may close or invert SrBiO₃'s gap, which these edges don't allow for, so they may be out by a few tenths of an eV.", "InGaAs₂ is a small ordered cell, which stands for a crystal whose mixed atoms are usually disordered. Its gap and band edges may differ from a random one's by a few tenths of an eV.", "Nothing tests how far the two crystals would react in time, or whether this interface could be grown. Other faces, endings or oxygen contents can give very different values."], "substrate": {"formula": "SrBiO3", "space_group": "P2_1/c", "lattice_lengths_A": [5.937, 6.121, 10.35], "face": "(010)", "cells_in_the_ending": 1, "outer_planes_before_relaxing": "O₂, SrO at 1.0 Å, Bi₂O at 1.4 Å, Sr at 1.6 Å", "on_the_relaxed_bare_face": "each element's outermost atom lies at a depth of 0.0 Å for O, 0.7 Å for Sr and 0.8 Å for Bi", "hse06_gap_eV": 1.09, "r2scan_rvv10_gap_without_spin_orbit_coupling_eV": 0.68, "spin_orbit_coupling_included": true, "bare_ionisation_energy_eV": 5.26, "bare_electron_affinity_eV": 4.17}, "film": {"formula": "InGaAs2", "space_group": "P-4m2", "lattice_lengths_A": [4.129, 4.129, 5.929], "face": "(112)", "cells_in_the_ending": 1, "outer_planes_before_relaxing": "InGaAs₂, InGaAs₂ at 2.2 Å", "on_the_relaxed_bare_face": "each element's outermost atom lies at a depth of 0.0 Å for As, 0.7 Å for In and 0.8 Å for Ga", "note": "The lattice lengths are the unstrained crystal's, and the bare levels the strained film's.", "hse06_gap_eV": 0.56, "r2scan_rvv10_gap_without_spin_orbit_coupling_eV": 0.33, "spin_orbit_coupling_included": true, "bare_ionisation_energy_eV": 5.09, "bare_electron_affinity_eV": 4.53}, "fit": "1 cell of InGaAs₂(112) on 1 of SrBiO₃(010), with [1-10] along [100], in 50.3 Å² and 124 atoms; the film is strained by +1.9% and +1.7% in the plane and −0.9% along its normal", "values": {"valence_offset_eV": 0.74, "conduction_offset_eV": 0.21, "work_of_separation_J_per_m2": 1.78, "shortest_distance_across_A": 1.8, "interface_dipole_eV": 0.57, "alignment": "staggered (type II), with the lower conduction edge in SrBiO₃ and the higher valence edge in InGaAs₂"}, "standard_errors": {}, "definitions": {"valence_offset_eV": "The film's valence edge less the substrate's.", "conduction_offset_eV": "The film's conduction edge less the substrate's.", "work_of_separation_J_per_m2": "The energy to part the interface into two relaxed slabs, with the film still strained.", "shortest_distance_across_A": "The shortest distance between an atom of the substrate and one of the film.", "interface_dipole_eV": "How far joining raises the film's levels against the substrate's, from where a common vacuum level puts them."}, "search": ["the learned potential PET-MAD, with D3's dispersion, relaxed 64 placings of 2 pairs of endings, and has a work of separation of 1.81 J/m² for this one", "SrBiO₃ ends, before relaxing and in one cell of its face, in O₂, SrO at 1.0 Å, Bi₂O at 1.4 Å, Sr at 1.6 Å", "InGaAs₂ ends, before relaxing and in one cell of its face, in InGaAs₂, InGaAs₂ at 2.2 Å", "InGaAs₂'s indices are on its ordered cell's axes, and its (112) is the (110) face of its parent zincblende"], "other_endings": ["in the same DFT with SrBiO₃ ending in O, O at 0.6 Å, SrO at 1.6 Å, Bi₂O at 2.0 Å (the cut goes through a plane of O₂, and leaves it partly filled, with O), which ranks 0.15 J/m² behind: valence offset +1.19 eV, conduction offset +0.66 eV, dipole +0.93 eV and work of separation 1.64 J/m², with a bare ionisation energy of 5.34 eV for SrBiO₃ and As–O nearest across (its joined cell's furthest atom, of O, moved 1.41 Å; less sure, for charge in r²SCAN's own bands and a rearranged joined cell)"], "bonding": "shortest distance across 1.80 Å (As–O, the film's atom first); contacts within 1.17 times their covalent radii and 0.7 Å of both atoms' shortest: As–O 2.0 per nm² at 1.80 Å, Ga–O 2.0 per nm² at 1.86 Å, In–O 2.0 per nm² at 2.07 Å, As–Sr 2.0 per nm² at 3.13 Å", "structure": {"cell_A": [[5.937, 0.0, 0.0], [-0.0, 8.479, 0.0], [0.0, 0.0, 60.48]], "symbols": "O O Sr O Bi Bi O Sr O O O O Sr O Bi Bi O Sr O O O O Sr O Bi Bi O Sr O O O O Sr O Bi Bi O Sr O O O O Sr O Bi Bi O Sr O O O O Sr O Bi Bi O Sr O O O O Sr O Bi Bi O Sr O O O O Sr O Bi Bi O Sr O O As In Ga As As In Ga As As In Ga As As In Ga As As In Ga As As In Ga As As In Ga As As In Ga As As In Ga As As In Ga As As In Ga As", "substrate_atoms": 80, "positions_from_the_learned_potential_A": [[2.2, 4.13, 7.33], [2.02, 0.18, 7.4], [3.01, 6.36, 8.0], [5.59, 2.02, 7.99], [0.25, 0.07, 8.38], [0.3, 4.19, 8.08], [0.53, 6.46, 8.44], [3.16, 2.16, 8.37], [4.3, 8.16, 9.23], [4.08, 4.81, 9.62], [0.99, 0.39, 10.26], [1.09, 3.92, 10.09], [5.82, 6.31, 10.94], [3.49, 2.25, 10.97], [2.94, 4.28, 11.24], [2.95, 0.02, 11.29], [2.32, 6.28, 11.55], [0.01, 2.21, 11.59], [4.69, 4.68, 12.43], [4.83, 7.99, 12.57], [1.86, 3.75, 13.02], [1.72, 0.44, 13.15], [3.05, 6.37, 14.01], [5.32, 2.02, 14.07], [0.0, 0.0, 14.32], [5.94, 4.24, 14.32], [0.62, 6.46, 14.58], [2.89, 2.11, 14.63], [4.22, 8.04, 15.49], [4.08, 4.73, 15.63], [1.11, 0.49, 16.08], [1.25, 3.8, 16.21], [5.86, 6.35, 17.07], [3.58, 2.22, 17.13], [2.97, 4.24, 17.38], [2.97, 0.0, 17.38], [2.35, 6.26, 17.64], [0.08, 2.13, 17.69], [4.69, 4.68, 18.55], [4.83, 7.99, 18.69], [1.86, 3.75, 19.14], [1.72, 0.44, 19.27], [3.05, 6.37, 20.13], [5.32, 2.02, 20.19], [0.0, 0.0, 20.44], [5.94, 4.24, 20.44], [0.62, 6.46, 20.7], [2.89, 2.11, 20.75], [4.22, 8.04, 21.61], [4.08, 4.73, 21.75], [1.11, 0.49, 22.2], [1.25, 3.8, 22.33], [5.86, 6.35, 23.19], [3.58, 2.22, 23.25], [2.97, 4.24, 23.5], [2.97, 0.0, 23.5], [2.35, 6.26, 23.76], [0.08, 2.13, 23.81], [4.69, 4.68, 24.67], [4.83, 7.99, 24.81], [1.86, 3.75, 25.26], [1.72, 0.44, 25.39], [3.12, 6.34, 26.26], [5.41, 1.97, 26.47], [0.05, 8.43, 26.56], [0.08, 4.26, 26.58], [0.68, 6.43, 26.8], [2.91, 2.1, 26.8], [4.28, 7.98, 27.86], [4.15, 4.9, 28.05], [1.3, 0.33, 28.24], [1.42, 3.81, 28.25], [0.04, 6.34, 29.3], [3.65, 2.11, 29.15], [3.14, 4.15, 29.73], [3.17, 0.09, 29.7], [2.14, 6.43, 30.77], [0.09, 2.11, 29.42], [5.25, 4.28, 30.55], [5.21, 8.33, 30.67], [1.56, 2.39, 53.15], [0.45, 0.11, 52.44], [0.43, 4.41, 52.36], [1.77, 6.37, 53.0], [4.45, 4.46, 50.86], [2.99, 2.26, 50.92], [2.99, 6.49, 50.85], [4.45, 0.05, 50.71], [1.5, 6.55, 48.83], [0.06, 4.33, 48.71], [0.04, 0.12, 48.72], [1.53, 2.14, 48.69], [4.46, 0.17, 46.76], [3.0, 6.44, 46.68], [3.0, 2.21, 46.68], [4.46, 4.24, 46.6], [1.49, 2.25, 44.7], [0.03, 0.05, 44.62], [0.03, 4.29, 44.62], [1.49, 6.33, 44.54], [4.46, 4.34, 42.64], [3.0, 2.14, 42.56], [3.0, 6.38, 42.56], [4.46, 8.42, 42.48], [1.49, 6.43, 40.58], [0.03, 4.23, 40.5], [0.03, 8.47, 40.5], [1.49, 2.03, 40.42], [4.46, 0.04, 38.52], [3.0, 6.31, 38.44], [3.0, 2.08, 38.44], [4.46, 4.11, 38.36], [1.49, 2.14, 36.48], [0.05, 8.41, 36.39], [0.03, 4.18, 36.39], [1.5, 6.21, 36.28], [4.45, 4.21, 34.44], [2.96, 2.03, 34.33], [3.07, 6.28, 34.32], [4.44, 8.33, 34.29], [1.48, 6.37, 32.42], [0.13, 4.08, 32.42], [0.0, 8.43, 32.36], [1.56, 1.86, 32.17]], "relaxed_positions_A": [[2.2, 4.13, 7.33], [2.02, 0.18, 7.4], [3.01, 6.36, 8.0], [5.59, 2.02, 7.99], [0.25, 0.07, 8.38], [0.3, 4.19, 8.08], [0.53, 6.46, 8.44], [3.16, 2.16, 8.37], [4.3, 8.16, 9.23], [4.08, 4.81, 9.62], [0.99, 0.39, 10.26], [1.09, 3.92, 10.09], [5.82, 6.31, 10.94], [3.49, 2.25, 10.97], [2.94, 4.28, 11.24], [2.95, 0.02, 11.29], [2.32, 6.28, 11.55], [0.01, 2.21, 11.59], [4.69, 4.68, 12.43], [4.83, 7.99, 12.57], [1.86, 3.75, 13.02], [1.72, 0.44, 13.15], [3.05, 6.37, 14.01], [5.32, 2.02, 14.07], [0.0, 0.0, 14.32], [5.94, 4.24, 14.32], [0.62, 6.46, 14.58], [2.89, 2.11, 14.63], [4.22, 8.04, 15.49], [4.08, 4.73, 15.63], [1.11, 0.49, 16.08], [1.25, 3.8, 16.21], [5.86, 6.35, 17.07], [3.58, 2.22, 17.13], [2.97, 4.24, 17.38], [2.97, 0.0, 17.38], [2.35, 6.26, 17.64], [0.08, 2.13, 17.69], [4.69, 4.68, 18.55], [4.83, 7.99, 18.69], [1.86, 3.75, 19.14], [1.72, 0.44, 19.27], [3.05, 6.37, 20.13], [5.32, 2.02, 20.19], [0.0, 0.0, 20.44], [5.94, 4.24, 20.44], [0.62, 6.46, 20.7], [2.89, 2.11, 20.75], [4.22, 8.04, 21.61], [4.08, 4.73, 21.75], [1.11, 0.49, 22.2], [1.25, 3.8, 22.33], [5.86, 6.35, 23.19], [3.58, 2.22, 23.25], [2.97, 4.24, 23.5], [2.97, 0.0, 23.5], [2.35, 6.26, 23.76], [0.08, 2.13, 23.81], [4.69, 4.68, 24.67], [4.83, 7.99, 24.81], [1.86, 3.75, 25.26], [1.72, 0.44, 25.39], [3.12, 6.33, 26.28], [5.4, 1.97, 26.46], [0.05, 8.43, 26.57], [0.08, 4.25, 26.59], [0.67, 6.42, 26.79], [2.91, 2.1, 26.81], [4.29, 7.98, 27.88], [4.16, 4.9, 28.06], [1.32, 0.32, 28.24], [1.43, 3.82, 28.24], [0.05, 6.34, 29.3], [3.67, 2.11, 29.15], [3.17, 4.15, 29.77], [3.19, 0.09, 29.73], [2.2, 6.42, 30.72], [0.1, 2.11, 29.43], [5.27, 4.28, 30.55], [5.22, 8.34, 30.67], [1.57, 2.37, 53.16], [0.47, 0.09, 52.44], [0.45, 4.4, 52.36], [1.78, 6.35, 53.01], [4.46, 4.44, 50.86], [3.0, 2.24, 50.92], [3.0, 6.47, 50.85], [4.46, 0.03, 50.72], [1.52, 6.54, 48.83], [0.07, 4.32, 48.72], [0.05, 0.1, 48.73], [1.55, 2.12, 48.69], [4.48, 0.15, 46.77], [3.02, 6.43, 46.69], [3.01, 2.19, 46.69], [4.48, 4.23, 46.6], [1.51, 2.24, 44.71], [0.05, 0.04, 44.63], [0.04, 4.28, 44.62], [1.51, 6.31, 44.54], [4.48, 4.32, 42.65], [3.02, 2.12, 42.57], [3.01, 6.36, 42.56], [4.48, 8.4, 42.48], [1.51, 6.41, 40.59], [0.05, 4.21, 40.51], [0.04, 8.45, 40.5], [1.51, 2.01, 40.42], [4.48, 0.02, 38.53], [3.02, 6.3, 38.45], [3.01, 2.06, 38.44], [4.48, 4.1, 38.36], [1.5, 2.13, 36.49], [0.08, 8.4, 36.41], [0.04, 4.16, 36.4], [1.52, 6.18, 36.27], [4.47, 4.2, 34.44], [2.99, 2.0, 34.34], [3.09, 6.26, 34.32], [4.47, 8.3, 34.29], [1.53, 6.36, 32.39], [0.17, 4.06, 32.43], [0.04, 8.41, 32.36], [1.59, 1.83, 32.16]], "largest_force_eV_per_A": 0.059}, "run_times": ["structure search with the learned potential PET-MAD and D3 (124 atoms): 413 s on 16 vCPUs (AMD EPYC).", "r²SCAN+rVV10 potentials and edges of a bulk crystal in our DFT code, 2 runs (4 to 20 atoms): 6 to 9 s each on 16 vCPUs (AMD EPYC).", "HSE06 band edges of a bulk crystal in our DFT code (20 atoms): 9 s on 60 vCPUs (AMD EPYC).", "HSE06 band edges of a bulk crystal in our DFT code (4 atoms): 7 s on 16 vCPUs (AMD EPYC).", "r²SCAN+rVV10 relaxation of a slab in our DFT code, 5 runs (44 to 124 atoms): 65 to 495 s each on 16 vCPUs (AMD EPYC, Intel Xeon).", "r²SCAN+rVV10 single point of a slab in our DFT code, 5 runs (44 to 124 atoms): 43 to 364 s each on 16 vCPUs (AMD EPYC, Intel Xeon)."]}